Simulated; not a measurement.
{"formula": "Ca2Te3O8", "space_group": "P-1", "property": "orbital make-up of the electronic states", "method": {"name": "r²SCAN, with Löwdin's projections of the states", "program": "our DFT code", "known_error": "In our tests on 61 crystals, our DFT code and VASP agreed within 0.05 eV on a centre and 1 point on a share nine times in ten, but another choice of orbitals often changes a share by 10 to 60% of itself, and typically moves a centre by 0.1 eV, or by 0.3 for an early metal's d and 0.7 for a metal's p."}, "notes": ["Our DFT code projects the states on free atoms' orbitals, made orthogonal by Löwdin's method, and our own script averages over energy, so counts and shares are approximate.", "A shell's centre is the mean energy of the middle 80% of its filled states, over all its element's atoms, and its marks are the means around their 10% and 90% points. Its count includes its share of the bonds, so a formally empty shell has one too.", "What a shell has below the lowest energy that is counted, as in the 2s bands of N, O and F, is left out, so its count can be short.", "Energies are from the valence-band top, and states are counted down to −12 eV, or −17 for Te 5s. A shell may have gaps between its marks, so its centre is a mean and needn't be a level. Weight in a distant band can pull a mark far out, and the centre too.", "The shares of the highest filled and the lowest empty state are means over any states that are degenerate with them. Those within 0.3 eV can differ, since a flatter band nearby can outweigh that state.", "The rest of the states lies in shells that aren't named, such as most elements' outer s, or in no orbital, as between the atoms. Most metals' empty p shells aren't projected on, so their neighbours' counts and shares take in part of that weight.", "The empty d shell of Ca is projected on for the shares, and not for the counts.", "The d shell of Ca is wide enough to take in part of the neighbours' states, so its weight in the filled states can be too high.", "These states are calculated without spin–orbit coupling, which would split Te 5p.", "The remaining notes are on the crystal's structure and ground state.", "The gap in r²SCAN is typically 20 to 30% too narrow, by our tests."], "caution": "The crystal's structure or ground state is in some doubt; see the notes after the results.", "values": {"filled_shells": {"Te 5s": {"electrons_per_atom": 1.3, "centre_eV": -8.04, "lower_mark_eV": -10.3, "upper_mark_eV": -0.7}, "Te 5p": {"electrons_per_atom": 2.0, "centre_eV": -4.11, "lower_mark_eV": -6.1, "upper_mark_eV": -1.1}, "O 2p": {"electrons_per_atom": 5.1, "centre_eV": -2.41, "lower_mark_eV": -5.4, "upper_mark_eV": -0.8}}, "shares_within_0.3_eV_of_the_valence_band_top_percent": {"O 2p": 71, "Te 5s": 13, "Te 5p": 12, "Ca 3d": 1, "the rest": 3}, "shares_within_0.3_eV_of_the_conduction_band_bottom_percent": {"Te 5p": 55, "O 2p": 22, "Ca 3d": 3, "Te 5s": 2, "the rest": 18}, "shares_of_the_highest_filled_state_percent": {"O 2p": 70, "Te 5s": 13, "Te 5p": 12, "Ca 3d": 2, "the rest": 3}, "shares_of_the_lowest_empty_state_percent": {"Te 5p": 56, "O 2p": 22, "Ca 3d": 2, "Te 5s": 1, "the rest": 18}}, "structure": {"cell": {"a": 5.566, "b": 8.697, "c": 8.856, "alpha": 90.56, "beta": 98.06, "gamma": 97.59}, "sites": [["Ca", "2i", 0.2238, 0.3495, 0.0379], ["Ca", "2i", 0.2584, 0.5283, 0.6435], ["Te", "2i", 0.2495, 0.1821, 0.4279], ["Te", "2i", 0.3068, 0.931, 0.8402], ["Te", "2i", 0.3165, 0.7063, 0.2247], ["O", "2i", 0.0075, 0.0402, 0.2858], ["O", "2i", 0.0307, 0.566, 0.1845], ["O", "2i", 0.0411, 0.3217, 0.4706], ["O", "2i", 0.1796, 0.7559, 0.9358], ["O", "2i", 0.3081, 0.0921, 0.982], ["O", "2i", 0.3985, 0.2848, 0.2756], ["O", "2i", 0.4465, 0.6446, 0.4244], ["O", "2i", 0.4882, 0.4187, 0.8613]], "relaxed_in": "r²SCAN", "starting_structure": "a guess, made by putting other elements into another crystal's structure, and relaxing or resizing it with learned potentials"}, "ground_state": {"method": "r²SCAN", "program": "our DFT code", "energy_above_hull_meV_per_atom": 18, "magnetic_order": "none"}, "notes_on_the_results": {"notes": ["The remaining notes are on the crystal's structure and ground state.", "Another structure of this formula, one built by analogy with a form of Pb₂Te₃O₈, in space group Cmcm, lies 14 meV per atom below the crystal."]}, "run_times": {"this_property": ["Our DFT code, r²SCAN single point with density of states, 2 runs (26 atoms, 45 k-points, 490-point k-mesh for the density of states): 58 to 92 s each on 16 vCPUs (AMD EPYC).", "Of these, the runs added for the analysis of the shells (methods run: r²SCAN) used 25 vCPU-minutes.", "Of these, the runs added for the analysis of the band edges (methods run: r²SCAN) used 15 vCPU-minutes.", "A calculation may also rest on runs that weren't added for it."]}}